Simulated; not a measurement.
{"formula": "Y4Pd2Zn5", "space_group": "P2/m", "property": "plasma frequency and Fermi velocity", "method": {"name": "r²SCAN", "program": "The DFT code and BoltzTraP2 26.3.1", "known_error": "In our tests on 28 metals, its plasma frequencies missed the measured ones by 13% in the median and were mostly too high, most of all in the magnets Fe and FeSn, at 1.7 and 2.6 times the measured."}, "notes": ["BoltzTraP2 interpolated the bands from 4942 irreducible k-points. The sums over the Fermi surface are at 300 K, without spin–orbit coupling. The plasma frequency is Drude's, unscreened. All electrons are taken to have one mean free path λ, which isn't calculated. Correlations that make electrons heavier are left out."], "structure": {"cell": {"a": 7.064, "b": 3.617, "c": 9.079, "beta": 93.5}, "sites": [["Y", "2m", 0.2444, 0, 0.5577], ["Y", "2m", 0.3226, 0, 0.1274], ["Pd", "2n", 0.4335, 0.5, 0.3542], ["Zn", "1b", 0, 0.5, 0], ["Zn", "2n", 0.0537, 0.5, 0.295], ["Zn", "2n", 0.293, 0.5, 0.8418]], "relaxed_in": "r²SCAN", "starting_structure": "a guess, made by putting other elements into a known structure and scaling its cell"}, "values": {"plasma_frequency_eV": 3.68, "rms_fermi_velocity_1e5_m_per_s": 4.37, "resistivity_times_mean_free_path_1e-16_ohm_m2": 17.2, "lowest_plasma_frequency_eV": 3.08, "highest_plasma_frequency_eV": 4.4, "resistivity_times_mean_free_path_along_best_axis_1e-16_ohm_m2": 12.8, "resistivity_times_mean_free_path_along_worst_axis_1e-16_ohm_m2": 22.2}, "ground_state": {"method": "r²SCAN", "program": "dft", "energy_above_hull_meV_per_atom": 128, "magnetic_order": "none"}, "notes_on_the_results": {"notes": ["The plasma frequency is 4.40 eV along b, 3.41 at 7° from [101] and 3.08 at 7° from [10−1], with a root mean square of 3.68. On their own k-mesh, these sums have 0.57 states per eV and atom at the Fermi level.", "The resistivity times λ is 12.8 × 10⁻¹⁶ Ω m² along b, 19.6 at 14° from [101] and 22.2 along [10−1], with a harmonic mean of 17.2."]}, "run_times": {"this_property": ["r²SCAN single point with band energies, 13 runs (11 atoms, 192 k-points): from 11 s (bands at 252 k-points) to 58 s (bands at 1,235 k-points) on 16 vCPUs, summing to 7.0 min.", "BoltzTraP2, band interpolation and Boltzmann transport, 4 runs (11 atoms, 10 bands): from 5 s (95 irreducible k-points) to 18 s (1,810 irreducible k-points) on 4 vCPUs (Intel Xeon), summing to 36 s.", "BoltzTraP2, band interpolation and Boltzmann transport (11 atoms, 10 bands, 4,942 irreducible k-points): 62 s on 32 vCPUs (AMD EPYC).", "Together these used 2.4 vCPU-hours."]}}